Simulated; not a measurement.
{"series": "Local modes of Ti_Hf–O_i in polar orthorhombic HfO₂, by charge", "what_changes": "the charge", "about": "These values are gathered from the members' own records, and the series may have further members that aren't given here. A pair of members is compared in the methods that have both. The methods disagree on it if two put it in opposite orders, each by more than any stated margin, and it's otherwise too close to tell if one is within that margin. Signs are counted likewise. A percentage is null where the mean size is within the margin. Agreement between methods doesn't show that they're right.", "quantities": [{"quantity": "the harmonic wavenumber of the highest local vibrational mode of the defect's light atoms and their neighbours, in cm⁻¹", "methods_and_checks": ["Plane-wave PAW DFT in VASP, by finite displacements, in cells of 64 to 224 sites. Each method relaxes the defect itself, on one fixed lattice. A mode counts as local only outside the host's phonon bands, so a defect with none may still vibrate faster than one whose mode lies in a gap between them. Another method's value is for the mode that is highest in r²SCAN, though it may not be that method's own highest. It's r²SCAN's value times their ratio, which may be from a smaller cell or fewer k-points. A small v is a vacancy. For modes of heavier atoms, r²SCAN passed a check against 45 measured lines in semiconductors, with none in an oxide. It found no mode for one. Its harmonic values of the rest were 2.0% off on average and 9% at worst, and its changes between defects in one host were 8% off, with the right sign in 269 of the 270 that were over 3%. HSE06 was about 2% off, and PBEsol and RPBE 3 to 4% too low."], "members": [{"member": "0", "note": "In r²SCAN it lies 21% above the host's phonon bands. The light atom with the largest share is O (50%), which is nearest to O at 1.44 Å and Ti at 2.09 Å. Its form may be metastable in r²SCAN.", "r²SCAN": 951.0, "HSE06": 1050.0, "PBEsol": 927.0, "RPBE": 914.0}, {"member": "+2", "note": "In r²SCAN it lies 16% above the host's phonon bands. The light atom with the largest share is O (50%), which is nearest to O at 1.46 Å and Ti at 2.03 Å.", "r²SCAN": 913.0, "HSE06": 996.0, "PBEsol": 911.0, "RPBE": 890.0}], "agreement": {"margin": 10.0, "all methods": {"on_each_member's_sign": {"agree": 2, "disagree": 0}, "on_each_pair's_order": {"agree": 1, "disagree": 0}}, "HSE06 against r²SCAN": {"on_each_member's_sign": {"agree": 2, "disagree": 0}, "on_each_pair's_order": {"agree": 1, "disagree": 0}, "mean_difference": 91.0, "mean_absolute_difference_as_percent_of_the_mean_size": 9.8, "mean_absolute_difference_in_changes_between_members_as_percent_of_their_mean_size": 42.1}, "PBEsol against r²SCAN": {"on_each_member's_sign": {"agree": 2, "disagree": 0}, "on_each_pair's_order": {"agree": 1, "disagree": 0}, "mean_difference": -13.0, "mean_absolute_difference_as_percent_of_the_mean_size": 1.4, "mean_absolute_difference_in_changes_between_members_as_percent_of_their_mean_size": 57.9}, "RPBE against r²SCAN": {"on_each_member's_sign": {"agree": 2, "disagree": 0}, "on_each_pair's_order": {"agree": 1, "disagree": 0}, "mean_difference": -30.0, "mean_absolute_difference_as_percent_of_the_mean_size": 3.2, "mean_absolute_difference_in_changes_between_members_as_percent_of_their_mean_size": 36.8}}}]}